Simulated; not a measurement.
{"material": "amorphous Al₄₂Sr₄₂Si₁₆ oxide", "family": "silicate, aluminate and oxynitride glasses", "design": {"Al": 42, "Mg": 0, "Sr": 42, "La": 0, "Y": 0, "Sc": 0, "Ta": 0, "Ti": 0, "nitrogen": 0}, "nominal_atomic_percent": {"Al": 17.72, "Sr": 17.72, "Si": 6.75, "O": 57.81}, "method": "One small cell of this glass, which a learned potential quenched from the melt. r²SCAN in the DFT code relaxed the atoms without spin, in a cell whose volume the potential had set, and HSE06 was run on the result. A gap lies between a cell's highest filled and lowest empty levels at Γ, so tail and defect states count. The formation energy is from the elements' crystals and O₂ and N₂ molecules, with no correction. The quench is many orders of magnitude faster than any real melt's, and the glass has no hydrogen or pores, so a deposited film may be denser or lighter. This composition may crystallise or unmix when it is really melted.", "check_against_measurements": "None of these values has been checked against measurements.", "atoms_in_the_cell": {"Al": 14, "O": 47, "Si": 6, "Sr": 14}, "shows_crystalline_order": false, "formation_energy_ev_per_atom": -3.174, "r2scan_gap_ev": 3.918, "hse06_gap_ev": 4.942, "relaxation": {"converged": true, "steps": 7, "energy_change_ev": -0.079, "largest_force_left_ev_per_angstrom": 0.033}, "structure_from_the_learned_potential": {"cubic_cell_side_angstrom": 10.624, "positions_angstrom": {"Al": [[5.578, 0.2, 6.846], [8.853, 8.562, 2.701], [7.812, 10.432, 0.365], [8.052, 2.107, 5.373], [4.672, 3.903, 8.774], [6.538, 8.38, 4.889], [2.836, 10.185, 4.867], [3.207, 1.482, 2.133], [4.536, 4.088, 3.487], [8.285, 3.696, 2.674], [0.625, 2.778, 0.826], [6.025, 5.437, 5.893], [5.338, 1.231, 10.022], [9.887, 1.504, 9.229]], "O": [[4.412, 2.434, 2.993], [0.441, 1.301, 10.535], [10.395, 5.59, 5.851], [9.511, 1.1, 5.422], [3.808, 1.079, 0.461], [5.294, 4.841, 7.392], [5.997, 6.844, 0.851], [4.621, 5.165, 2.111], [1.197, 4.13, 10.559], [7.125, 8.883, 10.403], [7.924, 2.262, 3.604], [5.112, 0.162, 8.588], [8.282, 8.383, 4.357], [4.98, 4.895, 10.226], [3.986, 0.306, 6.01], [5.644, 8.925, 3.466], [8.819, 4.878, 3.883], [0.238, 1.087, 7.741], [0.839, 6.195, 2.149], [7.725, 5.883, 6.26], [2.622, 7.996, 1.661], [3.164, 3.209, 8.279], [7.156, 4.435, 1.428], [5.819, 4.225, 4.663], [1.643, 2.278, 2.199], [9.554, 3.216, 9.162], [8.614, 3.553, 6.191], [3.16, 0.026, 3.165], [6.364, 9.272, 6.466], [1.161, 0.086, 5.305], [1.962, 6.497, 8.667], [5.838, 2.688, 9.229], [2.649, 8.483, 5.308], [8.661, 0.29, 9.544], [0.064, 8.684, 2.637], [3.149, 4.699, 4.358], [10.618, 8.24, 8.043], [6.568, 1.406, 5.995], [5.477, 7.015, 5.424], [6.356, 0.677, 0.713], [2.424, 9.001, 9.067], [8.497, 7.326, 1.506], [8.488, 10.135, 1.97], [7.967, 6.496, 9.659], [0.587, 7.722, 0.031], [1.14, 2.673, 5.811], [9.806, 3.288, 1.825]], "Si": [[7.441, 7.379, 0.275], [8.91, 5.033, 5.513], [5.787, 5.208, 0.987], [1.213, 7.911, 9.068], [0.362, 1.287, 6.115], [1.019, 7.737, 1.669]], "Sr": [[2.75, 5.752, 0.297], [0.866, 4.311, 3.813], [3.765, 2.844, 5.955], [3.741, 7.083, 3.715], [3.928, 7.967, 7.301], [0.233, 8.065, 5.552], [2.421, 0.771, 9.027], [7.604, 4.258, 8.436], [10.374, 0.734, 2.976], [6.115, 0.693, 3.326], [0.928, 4.25, 7.956], [9.798, 5.398, 0.398], [8.247, 8.79, 8.147], [4.607, 9.25, 1.16]]}}, "structure_relaxed_by_dft": {"cubic_cell_side_angstrom": 10.624, "positions_angstrom": {"Al": [[5.611, 0.211, 6.853], [8.851, 8.546, 2.701], [7.82, 10.428, 0.372], [8.077, 2.104, 5.38], [4.677, 3.874, 8.77], [6.548, 8.377, 4.881], [2.861, 10.197, 4.861], [3.19, 1.498, 2.126], [4.512, 4.11, 3.492], [8.263, 3.689, 2.675], [0.606, 2.771, 0.823], [6.015, 5.434, 5.889], [5.344, 1.22, 10.025], [9.879, 1.507, 9.226]], "O": [[4.384, 2.464, 2.98], [0.431, 1.298, 10.532], [10.381, 5.62, 5.821], [9.528, 1.082, 5.429], [3.797, 1.076, 0.455], [5.292, 4.813, 7.385], [6.002, 6.834, 0.826], [4.602, 5.192, 2.114], [1.17, 4.129, 10.563], [7.146, 8.871, 10.401], [7.932, 2.252, 3.613], [5.107, 0.15, 8.584], [8.299, 8.38, 4.367], [4.974, 4.872, 10.228], [4.029, 0.304, 5.992], [5.653, 8.946, 3.466], [8.809, 4.889, 3.859], [0.245, 1.093, 7.743], [0.865, 6.186, 2.144], [7.719, 5.87, 6.241], [2.616, 8.026, 1.679], [3.16, 3.19, 8.299], [7.116, 4.411, 1.441], [5.79, 4.221, 4.665], [1.616, 2.276, 2.205], [9.547, 3.217, 9.151], [8.665, 3.555, 6.162], [3.181, 0.046, 3.164], [6.383, 9.27, 6.473], [1.192, 0.088, 5.322], [1.887, 6.471, 8.678], [5.853, 2.669, 9.217], [2.665, 8.49, 5.303], [8.635, 0.304, 9.532], [0.065, 8.661, 2.66], [3.123, 4.721, 4.357], [10.617, 8.278, 8.055], [6.606, 1.414, 6.027], [5.47, 7.022, 5.426], [6.339, 0.634, 0.723], [2.438, 8.975, 9.064], [8.486, 7.313, 1.506], [8.508, 10.12, 1.962], [7.989, 6.485, 9.652], [0.591, 7.724, 0.04], [1.146, 2.676, 5.811], [9.78, 3.288, 1.807]], "Si": [[7.449, 7.363, 0.263], [8.906, 5.04, 5.483], [5.767, 5.201, 0.989], [1.209, 7.912, 9.068], [0.376, 1.285, 6.12], [1.026, 7.731, 1.679]], "Sr": [[2.734, 5.723, 0.292], [0.853, 4.304, 3.806], [3.743, 2.861, 5.962], [3.75, 7.094, 3.717], [3.993, 8.078, 7.299], [0.244, 8.077, 5.576], [2.413, 0.761, 9.032], [7.613, 4.226, 8.415], [10.381, 0.71, 2.987], [6.089, 0.742, 3.344], [0.917, 4.227, 7.947], [9.798, 5.398, 0.409], [8.273, 8.826, 8.165], [4.591, 9.274, 1.187]]}}, "run_times": ["a learned potential's quench at 7 K/ps in LAMMPS, 4 melts to a run, 4 runs (398 to 403 atoms): 3,071 to 3,199 s each on 4 vCPUs (AMD EPYC).", "a learned potential's quench of 6 small cells in LAMMPS (78 atoms): 181 s on 4 vCPUs (AMD EPYC).", "r²SCAN relaxation, 6 runs (78 to 81 atoms): 55 to 85 s each on 16 vCPUs (AMD EPYC, Intel Xeon).", "r²SCAN single point, 6 runs (78 to 81 atoms): 13 to 18 s each on 16 vCPUs (AMD EPYC, Intel Xeon).", "HSE06 single point, 6 runs (78 to 81 atoms): 30 to 51 s each on 16 vCPUs (AMD EPYC, Intel Xeon)."]}